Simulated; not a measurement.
{"material": "Pa-3 PtAs₂(100) on F-43m GaSb(100)", "family": "junctions of semiconductors and insulators", "design": {"substrate": "GaSb", "film": "PtAs2", "fit": 1}, "method": "One abrupt interface between two stoichiometric slabs in vacuum, at 0 K, with the film strained to the substrate. Indices are on the axes of each space group's standard setting. Each crystal was relaxed beforehand in r²SCAN+rVV10 in VASP. The learned potential PET-MAD ranked its faces and endings, and with D3 chose the arrangement, and but for magnetic metals and some other magnets set the film's thinning and inner displacements and each slab's far face, which DFT holds as they are. r²SCAN+rVV10 in our DFT code (PAW, 480 eV, dipole correction) relaxed up to 6 Å on each side of the interface, and the same atoms of each slab alone, for up to three pairs of endings. The values are those of the pair with the highest work of separation less the cost of its two cuts, which is the potential's less what the bare slabs gain in DFT. Band edges are those of the unstrained bulk crystals in HSE06, plus any spin–orbit shift, lined up by the atoms' potentials in each slab's middle, and followed to the interface along any field there. The spin–orbit shifts of GaSb and PtAs₂ are from r²SCAN in VASP.", "check_against_measurements": {"summary": "The valence offsets were compared with published measurements on 103 pairs, whatever face was measured, and the conduction offsets on 40, many of them derived from measured gaps. They were 0.91 and 0.93 eV off (root mean square). Half of the valence offsets were within 0.38 eV, but 19 missed by over 1 eV, and the worst by 3.9 eV. Sorted afterwards, those with a face that is said to be made neutral by a partly filled plane, or with a warning of a field, did no better than predicting no change, and those with a gap of over 6 eV were about 1.2 eV off. The work and the dipole are unchecked. About a fifth of the library was added after this comparison: most of its magnets, ordered alloys and semimetals, every crystal of over 24 atoms, and those with Pr, Nd or a noble gas.", "properties": {"valence offset": {"bar": "missed, with a mean error in a change of 0.92 eV, against a bar of 0.35 and 1.76 for predicting no change", "least_change_taken_as_resolved": "0.95 eV"}, "conduction offset": {"bar": "missed, with a mean error in a change of 0.70 eV, against a bar of 0.35 and 1.42 for predicting no change", "least_change_taken_as_resolved": "0.95 eV"}}}, "known_limit": "Our DFT code often warns that a k-mesh, which is shifted off Γ, lacks the crystal's symmetry. For 107 bulk crystals with that warning, the HSE06 gaps were within 0.1 eV of VASP's. Its effect on the slabs is untested.", "warnings": ["Nothing tests how far the two crystals would react in time, or whether this interface could be grown. Other faces, endings or oxygen contents can give very different values."], "caution": "Some of these results are doubtful; see the notes after them.", "substrate": {"formula": "GaSb", "space_group": "F-43m", "lattice_lengths_A": [6.11, 6.11, 6.11], "face": "(100)", "cells_in_the_ending": 2, "outer_planes_before_relaxing": "Ga, Sb₂ at 1.5 Å", "on_the_relaxed_bare_face": "each element's outermost atom lies at a depth of 0.0 Å for Ga and 0.1 Å for Sb", "hse06_gap_eV": 0.61, "r2scan_rvv10_gap_without_spin_orbit_coupling_eV": 0.49, "spin_orbit_coupling_included": true, "bare_ionisation_energy_eV": 4.34, "bare_electron_affinity_eV": 3.72}, "film": {"formula": "PtAs2", "space_group": "Pa-3", "lattice_lengths_A": [5.996, 5.996, 5.996], "face": "(100)", "cells_in_the_ending": 1, "outer_planes_before_relaxing": "As₂, Pt₂ at 0.7 Å, As₂ at 1.4 Å, As₂ at 3.0 Å", "on_the_relaxed_bare_face": "each element's outermost atom lies at a depth of 0.0 Å for As and 0.8 Å for Pt", "note": "The lattice lengths are the unstrained crystal's, and the bare levels the strained film's.", "hse06_gap_eV": 0.64, "r2scan_rvv10_gap_without_spin_orbit_coupling_eV": 0.44, "spin_orbit_coupling_included": true, "bare_ionisation_energy_eV": 5.48, "bare_electron_affinity_eV": 4.84}, "fit": "1 cell of PtAs₂(100) on 2 of GaSb(100), with [001] along [001], in 37.3 Å² and 80 atoms; the film is strained by +1.9% and +1.9% in the plane and −0.8% along its normal", "values": {"valence_offset_eV": -0.12, "conduction_offset_eV": -0.09, "work_of_separation_J_per_m2": 1.32, "shortest_distance_across_A": 2.51, "interface_dipole_eV": 1.02, "alignment": "between types I and II, as the two conduction edges are nearly level"}, "standard_errors": {"work_of_separation_J_per_m2": 0.11, "interface_dipole_eV": 0.31, "shortest_distance_across_A": 0.03}, "definitions": {"valence_offset_eV": "The film's valence edge less the substrate's.", "conduction_offset_eV": "The film's conduction edge less the substrate's.", "work_of_separation_J_per_m2": "The energy to part the interface into two relaxed slabs, with the film still strained.", "shortest_distance_across_A": "The shortest distance between an atom of the substrate and one of the film.", "interface_dipole_eV": "How far joining raises the film's levels against the substrate's, from where a common vacuum level puts them.", "standard_errors": "Rough allowances for tied endings, a field in a slab, charge in r²SCAN's bands or a semimetal's gap on the k-mesh. They aren't statistical, and leave out the method's own error."}, "search": ["the learned potential PET-MAD, with D3's dispersion, relaxed 32 placings of 2 pairs of endings, and has a work of separation of 1.36 J/m² for this one", "GaSb(100) is made neutral by a partly filled outer plane, and ends, before relaxing and in 2 cells of its face, in Ga, Sb₂ at 1.5 Å", "PtAs₂ ends, before relaxing and in one cell of its face, in As₂, Pt₂ at 0.7 Å, As₂ at 1.4 Å, As₂ at 3.0 Å"], "other_endings": null, "bonding": "shortest distance across 2.51 Å (As–Ga, the film's atom first); contacts within 1.17 times their covalent radii and 0.7 Å of both atoms' shortest: As–Ga 5.4 per nm² at 2.51–2.79 Å, Pt–Sb 5.4 per nm² at 2.71–2.80 Å", "structure": {"cell_A": [[4.32, 4.32, 0.0], [-4.32, 4.32, 0.0], [0.0, 0.0, 60.48]], "symbols": "Ga Sb Sb Ga Ga Sb Sb Ga Ga Sb Sb Ga Ga Sb Sb Ga Ga Sb Sb Ga Ga Sb Sb Ga Ga Sb Sb Ga Ga Sb Sb Ga As As Pt Pt As As As As Pt Pt As As As As Pt Pt As As As As Pt Pt As As As As Pt Pt As As As As Pt Pt As As As As Pt Pt As As As As Pt Pt As As", "substrate_atoms": 32, "positions_from_the_learned_potential_A": [[-4.31, 4.32, 7.39], [1.84, 4.32, 7.5], [-1.82, 4.32, 7.5], [2.16, 2.16, 9.11], [2.16, 6.48, 9.11], [0.0, 2.15, 10.68], [-0.0, 6.49, 10.68], [-0.0, 0.0, 12.2], [-0.0, 4.32, 12.2], [2.16, 4.32, 13.73], [-2.16, 4.32, 13.73], [2.16, 2.16, 15.26], [2.16, 6.48, 15.26], [-0.0, 2.16, 16.78], [-0.0, 6.48, 16.78], [0.0, 0.0, 18.31], [0.0, 4.32, 18.31], [2.16, 4.32, 19.84], [-2.16, 4.32, 19.84], [2.16, 2.16, 21.36], [-2.16, 2.16, 21.36], [0.0, 2.16, 22.89], [-0.0, 6.48, 22.89], [0.0, 0.0, 24.42], [0.0, 4.32, 24.42], [2.12, 4.33, 25.96], [-2.13, 4.27, 25.94], [-2.06, 6.44, 27.43], [-2.13, 2.16, 27.57], [0.11, 1.78, 29.0], [-0.05, 7.04, 29.04], [0.34, 4.42, 29.17], [0.86, 1.83, 53.09], [-0.26, 7.28, 53.09], [-2.5, 4.02, 52.37], [1.92, 3.92, 52.37], [-1.31, 1.82, 51.96], [-0.27, 5.11, 51.96], [1.85, 2.92, 50.16], [-3.5, 3.94, 50.16], [-0.31, 6.09, 49.55], [-0.32, 1.79, 49.55], [1.84, 4.97, 48.88], [-1.44, 3.94, 48.88], [0.7, 1.79, 47.26], [-0.32, 7.11, 47.26], [-2.47, 3.94, 46.58], [1.85, 3.94, 46.58], [-1.32, 1.78, 45.9], [-0.3, 5.09, 45.9], [1.86, 2.93, 44.28], [-3.48, 3.94, 44.28], [-0.31, 6.1, 43.6], [-0.31, 1.78, 43.6], [1.84, 4.95, 42.92], [-1.46, 3.95, 42.92], [0.7, 1.79, 41.31], [-0.32, 7.11, 41.31], [-2.47, 3.94, 40.63], [1.85, 3.94, 40.63], [-1.32, 1.78, 39.95], [-0.3, 5.09, 39.95], [1.86, 2.93, 38.33], [-3.48, 3.94, 38.33], [-0.31, 6.1, 37.65], [-0.31, 1.78, 37.65], [1.84, 4.95, 36.97], [-1.46, 3.95, 36.97], [0.71, 1.78, 35.37], [-0.31, 7.13, 35.36], [-2.47, 3.95, 34.67], [1.85, 3.94, 34.68], [-1.31, 1.79, 34.03], [-0.31, 5.1, 34.04], [1.84, 2.89, 32.38], [-3.5, 3.96, 32.37], [-0.3, 6.09, 31.77], [-0.35, 1.78, 31.72], [1.85, 4.93, 31.13], [-1.44, 3.97, 31.08]], "relaxed_positions_A": [[-4.31, 4.32, 7.39], [1.84, 4.32, 7.5], [-1.82, 4.32, 7.5], [2.16, 2.16, 9.11], [2.16, 6.48, 9.11], [0.0, 2.15, 10.68], [-0.0, 6.49, 10.68], [0.0, 0.0, 12.2], [0.0, 4.32, 12.2], [2.16, 4.32, 13.73], [-2.16, 4.32, 13.73], [2.16, 2.16, 15.26], [2.16, 6.48, 15.26], [0.0, 2.16, 16.78], [0.0, 6.48, 16.78], [0.0, 0.0, 18.31], [0.0, 4.32, 18.31], [2.16, 4.32, 19.84], [-2.16, 4.32, 19.84], [2.16, 2.16, 21.36], [-2.16, 2.16, 21.36], [0.0, 2.16, 22.89], [0.0, 6.48, 22.89], [0.0, 0.0, 24.42], [0.0, 4.32, 24.42], [2.12, 4.28, 25.98], [-2.13, 4.21, 25.95], [-2.03, 6.37, 27.46], [-2.14, 2.12, 27.63], [0.13, 1.75, 29.0], [-0.08, 7.18, 29.09], [0.5, 4.47, 29.0], [0.86, 1.88, 53.03], [-0.27, 7.33, 53.03], [-2.5, 4.07, 52.31], [1.91, 3.97, 52.31], [-1.32, 1.88, 51.9], [-0.28, 5.16, 51.9], [1.84, 2.97, 50.1], [-3.5, 4.0, 50.1], [-0.32, 6.14, 49.49], [-0.33, 1.84, 49.49], [1.84, 5.03, 48.82], [-1.45, 3.99, 48.82], [0.69, 1.84, 47.2], [-0.32, 7.16, 47.2], [-2.47, 3.99, 46.52], [1.85, 3.99, 46.52], [-1.32, 1.83, 45.84], [-0.31, 5.14, 45.84], [1.85, 2.98, 44.22], [-3.48, 3.99, 44.22], [-0.31, 6.15, 43.54], [-0.31, 1.83, 43.54], [1.84, 5.0, 42.86], [-1.47, 4.0, 42.86], [0.69, 1.84, 41.25], [-0.32, 7.16, 41.25], [-2.47, 3.99, 40.57], [1.85, 3.99, 40.57], [-1.32, 1.83, 39.89], [-0.31, 5.14, 39.89], [1.85, 2.98, 38.27], [-3.48, 3.99, 38.27], [-0.31, 6.15, 37.59], [-0.31, 1.83, 37.59], [1.84, 5.0, 36.91], [-1.47, 4.0, 36.91], [0.7, 1.84, 35.3], [-0.32, 7.17, 35.29], [-2.48, 4.0, 34.62], [1.84, 3.99, 34.61], [-1.33, 1.84, 33.96], [-0.32, 5.14, 33.94], [1.83, 2.96, 32.3], [-3.49, 4.02, 32.31], [-0.31, 6.14, 31.68], [-0.36, 1.86, 31.67], [1.84, 5.03, 31.05], [-1.48, 4.03, 30.91]], "largest_force_eV_per_A": 0.032}, "notes_on_the_results": {"warnings": ["GaSb's bare levels, and so the dipole, are those of its partly filled plane, and may be far from a real surface's. So may the line-up, where the crystals hardly bond.", "Alone, the slab of PtAs₂ has states deep in its gap, as a face that isn't fully reconstructed does. Its bare levels, the dipole and the work may therefore be far from a real surface's, and so may the line-up where the crystals hardly bond.", "The joined cell has next to no gap in r²SCAN, so the offsets depend on how the states there are filled.", "The joined cell has rearranged, moving an atom of Ga in GaSb by 1.6 Å, and another search could end elsewhere.", "Alone, the slab of GaSb has rearranged, moving an atom of Ga by 1.3 Å, much as in the joined cell. Its bare levels are that slab's, and the work is measured against it.", "The comparison with measurements had no search of the whole zone, and took every spin–orbit shift from r²SCAN, so it doesn't test how the edges of PtAs₂ are found here.", "Another pair of endings ties with the first, in this ranking or in the potential's alone, so its values could have come first."], "why_null": "Values of other_endings that aren't known to be sound are left out."}, "run_times": ["structure search with the learned potential PET-MAD and D3 (80 atoms): 170 s on 16 vCPUs (AMD EPYC).", "r²SCAN+rVV10 potentials and edges of a bulk crystal in our DFT code, 2 runs (2 to 12 atoms): 4 to 6 s each on 16 vCPUs (AMD EPYC).", "HSE06 band edges of a bulk crystal in our DFT code, 2 runs (2 to 12 atoms): 8 to 10 s each on 16 vCPUs (AMD EPYC).", "r²SCAN+rVV10 relaxation of a slab in our DFT code, 5 runs (32 to 80 atoms): 42 to 299 s each on 16 vCPUs (AMD EPYC).", "r²SCAN+rVV10 single point of a slab in our DFT code, 5 runs (32 to 80 atoms): 18 to 157 s each on 16 vCPUs (AMD EPYC).", "HSE06 band edges of GaSb, at listed points and over the zone, in our DFT code (2 atoms): 11 s on 16 vCPUs (AMD EPYC).", "HSE06 band edges of PtAs₂, at listed points and over the zone, in our DFT code (12 atoms): 17 s on 16 vCPUs (AMD EPYC)."]}